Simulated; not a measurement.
{"material": "Fm-3m HfN(100) on Ia-3 La₂O₃(110)", "family": "metals on semiconductors and insulators", "design": {"substrate": "La2O3 Ia-3", "film": "HfN", "fit": 1}, "method": "One abrupt interface between two stoichiometric slabs in vacuum, at 0 K, with the film strained to the substrate. Indices are on the axes of each space group's standard setting. Each crystal was relaxed beforehand in r²SCAN+rVV10 in VASP. The learned potential PET-MAD ranked its faces and endings, and with D3 chose the arrangement, and but for magnetic metals and some other magnets set the film's thinning and inner displacements and each slab's far face, which DFT holds as they are. r²SCAN+rVV10 in our DFT code (PAW, 480 eV, dipole correction) relaxed up to 6 Å on each side of the interface, and the same atoms of each slab alone, for up to three pairs of endings. The values are those of the pair with the highest work of separation less the cost of its two cuts, which is the potential's less what the bare slabs gain in DFT. Band edges are those of the unstrained bulk crystals in HSE06, plus any spin–orbit shift from r²SCAN in VASP, lined up by the atoms' potentials in each slab's middle, and followed to the interface along any field there.", "check_against_measurements": {"summary": "The barriers were compared with published measurements on 249 pairs, whatever face was measured and with a pair's two barriers related by its measured gap, and were 0.45 eV off for electrons and 0.53 for holes (root mean square), with the largest misses on wide gaps. Their differences between two substrates under one metal beat predicting none, though for electrons only narrowly without the gaps of over 5 eV, but those between two metals on one substrate didn't: they were 0.44 eV off against 0.38, though 70% of those measured at 0.2 eV or more had the right sign. The works were compared with those of 62 pairs, mostly from liquid drops on ceramics or glass and then raised by 28% (the median by which the solid metals' calculated surface energies exceed their liquids' measured surface tensions), and were 0.76 J/m² too high on average, most of all on nitrides, SiC and diamond, and their differences were worse than predicting none (1.04 against 0.54 J/m²). The dipole is unchecked. Where two metals' barriers were calculated to differ by 0.65 eV or more, the measured difference was typically a third of that, so a ranking of metals is the calculation's, and may not hold in real contacts. The 25 electron barriers that were calculated at 0.6 eV or less, with 1.5 eV or more for holes, were 0.5 eV too low on average. About a fifth of the library was added after this comparison: most of its magnets, ordered alloys and semimetals, every crystal of over 24 atoms, and those with Pr, Nd or a noble gas. Eleven electron barriers with those metals, seven of them Cr's, were then 0.77 eV off, or 0.43 without Cr on BN, which was 2.2 eV too low. Three more were stopped unfinished.", "properties": {"electron barrier": {"bar": "missed, with an error in a change of substrate of 0.63 eV, against a bar of 0.40 and 1.31 for predicting no change", "least_change_taken_as_resolved": "0.65 eV"}, "hole barrier": {"bar": "missed, with an error in a change of substrate of 0.80 eV, against a bar of 0.40 and 1.71 for predicting no change", "least_change_taken_as_resolved": "0.8 eV"}}, "failed": {"a barrier's change between two metals on one substrate": "an error of 0.44 eV, against a bar of 0.40 and 0.38 for predicting no change", "work of separation": "an error in a change of 1.04 J/m², against a bar of 0.45 and 0.54 for predicting no change"}}, "known_limit": "Against measurements of liquid metals on crystals with a gap, this method's works of separation did worse than predicting no change. They are those of ideal, clean faces, and can be many times the measured ones, above all on diamond, SiC and nitrides.", "warnings": ["Only those faces of La₂O₃ that have small cells were tried, so it may have one of lower energy.", "Nothing tests how far the two crystals would react in time, or whether this interface could be grown. Other faces, endings or oxygen contents can give very different values."], "caution": "Some of these results are doubtful; see the notes after them.", "substrate": {"formula": "La2O3", "space_group": "Ia-3", "lattice_lengths_A": [11.335, 11.335, 11.335], "face": "(110)", "cells_in_the_ending": 1, "outer_planes_before_relaxing": "La₃O₄, LaO₂ at 0.4 Å, LaO₃ at 2.0 Å, La₃O₃ at 2.4 Å", "on_the_relaxed_bare_face": "each element's outermost atom lies at a depth of 0.0 Å for La and 0.0 Å for O", "hse06_gap_eV": 4.91, "r2scan_rvv10_gap_without_spin_orbit_coupling_eV": 3.78, "spin_orbit_coupling_included": true, "bare_ionisation_energy_eV": 5.04, "bare_electron_affinity_eV": 0.13}, "film": {"formula": "HfN", "space_group": "Fm-3m", "lattice_lengths_A": [4.514, 4.514, 4.514], "face": "(100)", "cells_in_the_ending": 1, "outer_planes_before_relaxing": "HfN, HfN at 2.3 Å", "on_the_relaxed_bare_face": "each element's outermost atom lies at a depth of 0.0 Å for N and 0.2 Å for Hf", "note": "The lattice lengths are the unstrained crystal's, and the bare levels the strained film's.", "bare_work_function_eV": 2.19}, "fit": "9 cells of HfN(100) on 1 of La₂O₃(110), with [01-2] along [1-1-1], in 90.8 Å² and 208 atoms; the film is strained by +2.5% and −3.4% in the plane and +0.3% along its normal", "values": {"electron_barrier_eV": 0.51, "hole_barrier_eV": 4.4, "work_of_separation_J_per_m2": 1.37, "shortest_distance_across_A": 1.99, "interface_dipole_eV": 1.55}, "standard_errors": {}, "definitions": {"electron_barrier_eV": "The substrate's conduction edge less the Fermi level.", "hole_barrier_eV": "The Fermi level less the substrate's valence edge.", "work_of_separation_J_per_m2": "The energy to part the interface into two relaxed slabs, with the film still strained.", "shortest_distance_across_A": "The shortest distance between an atom of the substrate and one of the film.", "interface_dipole_eV": "How far joining raises the film's levels against the substrate's, from where a common vacuum level puts them."}, "search": ["the learned potential PET-MAD, with D3's dispersion, relaxed 32 placings of 2 pairs of endings, and has a work of separation of 1.33 J/m² for this one", "La₂O₃ ends, before relaxing and in one cell of its face, in La₃O₄, LaO₂ at 0.4 Å, LaO₃ at 2.0 Å, La₃O₃ at 2.4 Å", "HfN ends, before relaxing and in one cell of its face, in HfN, HfN at 2.3 Å"], "other_endings": ["in the same DFT with La₂O₃ ending in LaO₃, La₃O₃ at 0.4 Å, La₃O₄ at 2.2 Å, LaO₂ at 2.5 Å, which ranks 0.12 J/m² behind: electron barrier 0.68 eV, hole barrier 4.23 eV, dipole +1.25 eV and work of separation 1.25 J/m², with a bare ionisation energy of 5.17 eV for La₂O₃ and Hf–O nearest across (its joined cell's furthest atom, of O, moved 1.15 Å; less sure, for a field in a slab and an unsettled relaxation)"], "bonding": "shortest distance across 1.99 Å (Hf–O, the film's atom first); contacts within 1.17 times their covalent radii and 0.7 Å of both atoms' shortest: Hf–O 6.6 per nm² at 1.99–2.13 Å, N–La 4.4 per nm² at 2.64–2.90 Å", "structure": {"cell_A": [[9.816, 0.0, 0.0], [-3.272, 9.255, 0.0], [0.0, 0.0, 46.08]], "symbols": "O La O O La La O O La O La O O O La La O O O La O La O O La La O O La O La O O O La La O O O La O La O O La La O O La O La O O O La La O O O La O La O O La La O O La O La O O O La La O O O La O La O O La La O O La O La O O O La La O O O La Hf N Hf N Hf N Hf N Hf N Hf N Hf N Hf N Hf N Hf N Hf N Hf N Hf N Hf N Hf N Hf N Hf N Hf N Hf N Hf N Hf N Hf N Hf N Hf N Hf N Hf N Hf N Hf N Hf N Hf N Hf N Hf N Hf N Hf N Hf N Hf N Hf N Hf N Hf N Hf N Hf N Hf N Hf N Hf N Hf N Hf N Hf N Hf N Hf N Hf N Hf N Hf N Hf N Hf N", "substrate_atoms": 100, "positions_from_the_learned_potential_A": [[0.89, 4.56, 7.09], [4.71, 0.27, 7.14], [4.1, 2.51, 7.15], [7.11, 6.4, 7.29], [1.66, 2.4, 7.37], [4.95, 6.99, 7.35], [2.65, 7.5, 7.37], [-0.66, 2.12, 7.62], [-1.37, 4.48, 7.53], [2.57, 0.05, 7.7], [1.82, 5.77, 8.86], [5.63, 8.33, 9.03], [5.63, 0.94, 9.12], [4.32, 5.66, 9.07], [4.75, 3.27, 9.25], [-1.8, 7.83, 9.15], [7.13, 3.61, 9.35], [2.26, 3.37, 9.39], [-0.55, 5.78, 9.35], [8.03, 1.32, 9.46], [-0.79, 9.17, 10.94], [4.72, 7.08, 11.04], [2.24, 6.9, 11.01], [-0.53, 2.46, 11.17], [-1.62, 4.64, 11.25], [4.9, 0.01, 11.25], [7.09, 6.81, 11.3], [4.31, 2.36, 11.46], [1.83, 2.19, 11.46], [7.34, 0.05, 11.54], [-1.45, 7.97, 13.0], [7.1, 3.46, 13.07], [4.31, 5.95, 13.08], [-0.55, 5.64, 13.16], [1.82, 6.05, 13.23], [8.37, 1.42, 13.23], [2.23, 3.67, 13.3], [0.9, 8.36, 13.37], [0.9, 0.9, 13.38], [4.72, 3.6, 13.46], [4.17, 9.25, 14.93], [7.99, 4.76, 15.0], [-2.49, 7.17, 15.02], [4.06, 2.02, 15.14], [4.91, 6.94, 15.23], [1.64, 2.31, 15.23], [-0.78, 2.61, 15.32], [2.49, 6.72, 15.44], [1.82, 9.12, 15.46], [5.65, 4.64, 15.53], [8.37, 1.02, 17.01], [2.38, 3.73, 17.08], [-0.9, 5.52, 17.09], [1.04, 0.95, 17.17], [-1.82, 7.83, 17.23], [4.72, 3.21, 17.23], [0.55, 8.24, 17.3], [5.5, 7.94, 17.38], [5.99, 1.17, 17.39], [1.45, 5.92, 17.46], [5.76, 4.56, 18.94], [1.45, 2.45, 19.01], [8.77, 2.27, 19.03], [2.72, 7.07, 19.15], [4.91, 0.0, 19.24], [-1.64, 4.63, 19.24], [3.82, 2.18, 19.33], [-2.23, 6.98, 19.45], [5.09, 6.81, 19.47], [0.78, 4.7, 19.54], [5.1, 3.33, 20.98], [0.59, 8.05, 21.16], [1.02, 1.28, 21.1], [5.94, 1.02, 21.22], [8.33, 1.36, 21.16], [1.79, 6.01, 21.12], [5.52, 8.18, 21.45], [7.48, 3.71, 21.55], [4.12, 5.52, 21.48], [-1.82, 8.2, 21.4], [0.87, 4.7, 22.86], [4.61, 0.16, 23.01], [3.99, 2.56, 22.99], [7.38, 6.54, 23.25], [1.56, 2.3, 23.27], [4.99, 6.75, 23.25], [2.91, 7.76, 23.75], [8.99, 1.86, 23.34], [-1.29, 4.29, 23.71], [2.31, 0.07, 23.45], [1.8, 5.75, 24.88], [5.68, 8.24, 25.4], [5.12, 1.14, 25.37], [3.91, 5.01, 25.42], [5.24, 3.33, 24.86], [-1.85, 7.93, 25.04], [7.54, 2.88, 25.44], [0.94, 3.53, 25.35], [-0.34, 6.31, 25.48], [7.52, 0.63, 24.86], [0.72, 8.63, 38.79], [2.72, 7.6, 38.99], [2.71, 7.6, 36.63], [0.71, 8.63, 36.65], [0.71, 8.63, 34.38], [2.71, 7.6, 34.38], [2.71, 7.6, 32.11], [0.71, 8.63, 32.15], [0.72, 8.63, 29.88], [2.71, 7.6, 29.88], [2.72, 7.63, 27.79], [0.69, 8.6, 27.56], [-2.19, 7.6, 38.79], [-0.19, 6.57, 38.99], [-0.2, 6.57, 36.63], [-2.2, 7.6, 36.65], [-2.2, 7.6, 34.38], [-0.2, 6.57, 34.38], [-0.2, 6.57, 32.11], [-2.2, 7.6, 32.15], [-2.19, 7.6, 29.89], [-0.19, 6.56, 29.85], [-0.19, 6.53, 27.61], [-2.18, 7.57, 27.58], [4.72, 6.57, 38.79], [6.72, 5.55, 38.99], [6.71, 5.54, 36.63], [4.71, 6.57, 36.65], [4.71, 6.57, 34.38], [6.71, 5.55, 34.38], [6.71, 5.54, 32.12], [4.71, 6.57, 32.17], [4.71, 6.58, 29.92], [6.71, 5.53, 29.88], [6.7, 5.54, 27.78], [4.72, 6.59, 27.69], [2.9, 2.46, 38.79], [4.9, 1.43, 38.99], [4.89, 1.43, 36.63], [2.89, 2.46, 36.65], [2.89, 2.46, 34.38], [4.89, 1.43, 34.38], [4.89, 1.43, 32.1], [2.89, 2.46, 32.14], [2.9, 2.48, 29.85], [4.89, 1.43, 29.8], [4.88, 1.33, 27.51], [2.9, 2.45, 27.54], [-0.01, 1.43, 38.79], [1.99, 0.4, 38.99], [1.98, 0.4, 36.63], [-0.01, 1.43, 36.65], [-0.02, 1.43, 34.38], [1.98, 0.4, 34.38], [1.98, 0.41, 32.11], [-0.02, 1.43, 32.14], [-0.03, 1.45, 29.86], [1.98, 0.41, 29.88], [1.99, 0.44, 27.78], [-0.02, 1.44, 27.53], [6.9, 0.4, 38.79], [5.62, 8.63, 38.99], [5.62, 8.63, 36.63], [6.89, 0.4, 36.65], [6.89, 0.4, 34.38], [5.62, 8.63, 34.38], [5.62, 8.64, 32.11], [6.89, 0.41, 32.13], [6.9, 0.42, 29.85], [5.62, 8.64, 29.84], [5.65, 8.57, 27.6], [6.94, 0.38, 27.49], [1.81, 5.55, 38.79], [3.81, 4.52, 38.99], [3.8, 4.52, 36.63], [1.8, 5.55, 36.65], [1.8, 5.55, 34.38], [3.8, 4.52, 34.38], [3.8, 4.51, 32.11], [1.8, 5.54, 32.14], [1.8, 5.52, 29.87], [3.8, 4.52, 29.83], [3.8, 4.59, 27.59], [1.81, 5.56, 27.53], [-1.1, 4.52, 38.79], [0.9, 3.49, 38.99], [0.89, 3.49, 36.63], [-1.1, 4.52, 36.65], [-1.11, 4.52, 34.38], [0.89, 3.49, 34.38], [0.89, 3.48, 32.12], [-1.1, 4.51, 32.16], [-1.09, 4.49, 29.9], [0.9, 3.48, 29.79], [0.9, 3.42, 27.36], [-1.1, 4.51, 27.66], [5.81, 3.49, 38.79], [7.81, 2.46, 38.99], [7.8, 2.46, 36.63], [5.8, 3.49, 36.65], [5.8, 3.49, 34.38], [7.8, 2.46, 34.38], [7.8, 2.46, 32.1], [5.8, 3.48, 32.14], [5.78, 3.47, 29.86], [7.79, 2.46, 29.82], [7.78, 2.55, 27.55], [5.76, 3.52, 27.53]], "relaxed_positions_A": [[0.89, 4.56, 7.09], [4.71, 0.27, 7.14], [4.1, 2.51, 7.15], [7.11, 6.4, 7.29], [1.66, 2.4, 7.37], [4.95, 6.99, 7.35], [2.65, 7.5, 7.37], [-0.66, 2.12, 7.62], [-1.37, 4.48, 7.53], [2.57, 0.05, 7.7], [1.82, 5.77, 8.86], [5.63, 8.33, 9.03], [5.63, 0.94, 9.12], [4.32, 5.66, 9.07], [4.75, 3.27, 9.25], [-1.8, 7.83, 9.15], [7.13, 3.61, 9.35], [2.26, 3.37, 9.39], [-0.55, 5.78, 9.35], [8.03, 1.32, 9.46], [-0.79, 9.17, 10.94], [4.72, 7.08, 11.04], [2.24, 6.9, 11.01], [-0.53, 2.46, 11.17], [-1.62, 4.64, 11.25], [4.9, 0.01, 11.25], [7.09, 6.81, 11.3], [4.31, 2.36, 11.46], [1.83, 2.19, 11.46], [7.34, 0.05, 11.54], [-1.45, 7.97, 13.0], [7.1, 3.46, 13.07], [4.31, 5.95, 13.08], [-0.55, 5.64, 13.16], [1.82, 6.05, 13.23], [8.37, 1.42, 13.23], [2.23, 3.67, 13.3], [0.9, 8.36, 13.37], [0.9, 0.9, 13.38], [4.72, 3.6, 13.46], [4.17, 9.25, 14.93], [7.99, 4.76, 15.0], [-2.49, 7.17, 15.02], [4.06, 2.02, 15.14], [4.91, 6.94, 15.23], [1.64, 2.31, 15.23], [-0.78, 2.61, 15.32], [2.49, 6.72, 15.44], [1.82, 9.12, 15.46], [5.65, 4.64, 15.53], [8.37, 1.02, 17.01], [2.38, 3.73, 17.08], [-0.9, 5.52, 17.09], [1.04, 0.95, 17.17], [-1.82, 7.83, 17.23], [4.72, 3.21, 17.23], [0.55, 8.24, 17.3], [5.5, 7.94, 17.38], [5.99, 1.17, 17.39], [1.45, 5.92, 17.46], [5.76, 4.56, 18.94], [1.45, 2.45, 19.01], [8.77, 2.27, 19.03], [2.72, 7.07, 19.15], [4.91, 0.0, 19.24], [-1.64, 4.63, 19.24], [3.82, 2.18, 19.33], [-2.23, 6.98, 19.45], [5.09, 6.81, 19.47], [0.78, 4.7, 19.54], [5.13, 3.33, 21.08], [0.57, 8.08, 21.12], [1.0, 1.36, 21.11], [5.92, 1.01, 21.25], [8.33, 1.37, 21.17], [1.79, 6.03, 21.19], [5.5, 8.18, 21.4], [7.54, 3.69, 21.41], [4.12, 5.52, 21.42], [-1.84, 8.24, 21.4], [0.85, 4.7, 22.9], [4.52, 0.13, 23.04], [3.88, 2.5, 23.02], [7.48, 6.61, 23.02], [1.48, 2.28, 23.36], [5.04, 6.67, 23.23], [2.77, 7.54, 23.54], [8.91, 1.84, 23.36], [-1.47, 4.31, 23.69], [2.24, 0.01, 23.47], [1.75, 5.72, 24.89], [5.58, 8.32, 25.53], [5.09, 1.02, 25.42], [3.76, 4.92, 25.59], [5.14, 3.32, 24.95], [-2.0, 7.79, 25.06], [7.5, 2.75, 25.55], [0.89, 3.5, 25.45], [-0.29, 6.42, 25.59], [7.44, 0.62, 24.8], [0.66, 8.61, 38.88], [2.66, 7.58, 39.08], [2.66, 7.58, 36.72], [0.66, 8.6, 36.74], [0.66, 8.61, 34.47], [2.66, 7.58, 34.47], [2.65, 7.58, 32.17], [0.66, 8.61, 32.27], [0.65, 8.62, 30.0], [2.66, 7.58, 29.91], [2.66, 7.6, 27.85], [0.65, 8.59, 27.73], [-2.24, 7.58, 38.88], [-0.24, 6.55, 39.08], [-0.25, 6.55, 36.72], [-2.25, 7.58, 36.74], [-2.25, 7.58, 34.47], [-0.25, 6.55, 34.47], [-0.25, 6.54, 32.18], [-2.25, 7.58, 32.27], [-2.25, 7.57, 29.98], [-0.25, 6.54, 29.9], [-0.24, 6.52, 27.67], [-2.24, 7.57, 27.68], [4.66, 6.55, 38.88], [6.66, 5.52, 39.08], [6.66, 5.52, 36.72], [4.66, 6.55, 36.74], [4.66, 6.55, 34.47], [6.66, 5.52, 34.47], [6.65, 5.52, 32.17], [4.65, 6.55, 32.28], [4.67, 6.54, 30.02], [6.66, 5.5, 29.86], [6.64, 5.52, 27.72], [4.66, 6.57, 27.8], [2.85, 2.44, 38.88], [4.85, 1.41, 39.08], [4.84, 1.41, 36.72], [2.84, 2.43, 36.74], [2.84, 2.44, 34.47], [4.84, 1.41, 34.47], [4.84, 1.42, 32.17], [2.83, 2.43, 32.26], [2.85, 2.46, 29.99], [4.83, 1.39, 29.83], [4.83, 1.32, 27.52], [2.84, 2.42, 27.69], [-0.06, 1.41, 38.88], [1.94, 0.38, 39.08], [1.93, 0.38, 36.72], [-0.07, 1.41, 36.74], [-0.07, 1.41, 34.47], [1.93, 0.38, 34.47], [1.93, 0.37, 32.16], [-0.06, 1.42, 32.26], [-0.09, 1.43, 29.98], [1.92, 0.39, 29.91], [1.93, 0.43, 27.82], [-0.08, 1.42, 27.69], [6.84, 0.38, 38.88], [5.57, 8.6, 39.08], [5.57, 8.6, 36.72], [6.84, 0.38, 36.74], [6.84, 0.38, 34.47], [5.57, 8.61, 34.47], [5.57, 8.61, 32.18], [6.83, 0.37, 32.26], [6.86, 0.42, 29.98], [5.57, 8.61, 29.88], [5.57, 8.57, 27.64], [6.86, 0.36, 27.63], [1.75, 5.52, 38.88], [3.75, 4.49, 39.08], [3.75, 4.49, 36.72], [1.75, 5.52, 36.74], [1.75, 5.52, 34.47], [3.75, 4.49, 34.47], [3.74, 4.48, 32.17], [1.75, 5.52, 32.27], [1.73, 5.48, 30.0], [3.75, 4.51, 29.87], [3.73, 4.54, 27.66], [1.74, 5.53, 27.66], [-1.15, 4.49, 38.88], [0.85, 3.46, 39.08], [0.84, 3.46, 36.72], [-1.16, 4.49, 36.74], [-1.16, 4.49, 34.47], [0.84, 3.46, 34.47], [0.84, 3.48, 32.18], [-1.17, 4.48, 32.27], [-1.15, 4.47, 29.99], [0.84, 3.45, 29.86], [0.83, 3.43, 27.43], [-1.16, 4.49, 27.76], [5.75, 3.46, 38.88], [7.75, 2.43, 39.08], [7.75, 2.43, 36.72], [5.75, 3.46, 36.74], [5.75, 3.46, 34.47], [7.75, 2.44, 34.47], [7.74, 2.42, 32.16], [5.76, 3.47, 32.26], [5.73, 3.44, 29.97], [7.74, 2.46, 29.86], [7.74, 2.5, 27.6], [5.71, 3.48, 27.67]], "largest_force_eV_per_A": 0.053}, "notes_on_the_results": {"warnings": ["The slab of La₂O₃ carries a field, by which its levels are put 0.19 eV lower at the interface than in its middle. The values are less sure for that.", "The joined cell has rearranged, moving an atom of O in La₂O₃ by 1.4 Å, and another search could end elsewhere."]}, "run_times": ["structure search with the learned potential PET-MAD and D3 (208 atoms): 363 s on 16 vCPUs (AMD EPYC).", "r²SCAN+rVV10 potentials and edges of a bulk crystal in our DFT code (40 atoms): 14 s on 16 vCPUs (AMD EPYC).", "HSE06 band edges of a bulk crystal in our DFT code (40 atoms): 18 s on 60 vCPUs (AMD EPYC).", "r²SCAN+rVV10 relaxation of a slab in our DFT code, 2 runs (208 atoms): 4,120 to 5,557 s each on 16 vCPUs (AMD EPYC).", "r²SCAN+rVV10 relaxation of a slab in our DFT code, 4 runs (100 to 208 atoms): 93 to 1,493 s each on 16 vCPUs (AMD EPYC).", "r²SCAN+rVV10 single point of a slab in our DFT code, 2 runs (208 atoms): 477 to 526 s each on 60 vCPUs (AMD EPYC, Intel Xeon).", "r²SCAN+rVV10 single point of a slab in our DFT code, 3 runs (100 to 108 atoms): 140 to 297 s each on 16 vCPUs (AMD EPYC, Intel Xeon).", "r²SCAN+rVV10 relaxation of a slab in our DFT code, 2 runs (208 atoms): 10,275 to 17,357 s each on 16 vCPUs (AMD EPYC)."]}